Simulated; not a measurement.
{"property": "energy of slip along a plane", "host": "Al3Sc", "host_structure": "L1₂", "slip": "slip by 1/2[1 -1 0] on (1 1 1)", "series": ["The slip by 1/2[1 -1 0] on (1 1 1) in L1₂ crystals", "Slip in L1₂ Al3Sc"], "definition": "It's the generalised stacking-fault energy: the excess over the perfect crystal, for each unit of area, as the crystal above a plane slips on that below. Its highest value is the unstable fault energy, and isn't a dislocation's Peierls barrier. On the straight path the atoms and the cell relax only along the normal. On the free path they also relax sideways, at right angles to the vector. No atom relaxes along the vector, and the plane keeps its smallest cell, so a lower route may exist. Where the plane has unlike gaps between its layers of atoms, the curve is for one of them, which the structure shows.", "method": "r²SCAN, with plane waves and PAW, in a leaning periodic cell of 36 atoms with no vacuum, and one slip plane in its 21 Å. The learned potential PET-MAD mapped 121 shifts, up to 1.0 Å to either side of the straight path. Its lowest route gave the free path's starts. The plane waves faded out smoothly about a cutoff of 330 eV, with Gaussian smearing of 0.2 eV, and energies are taken to zero width. It was relaxed on 6×6×2 k-points, and its energy is on 10×10×2. The DFT code's search for lower electronic states ran on each final structure, on the coarser mesh, and included magnetic ones. PBEsol, RPBE and LDA repeated the highest points and the end as single points on r²SCAN's structures, at 300, 300 and 300 eV. The structures were scaled by 0.996 for PBEsol, 1.013 for RPBE and 0.987 for LDA, which brings the pure host to that functional's own volume. There is no spin–orbit coupling, and no vibration or temperature. Neighbours are listed out to 3.53 Å, or to 1.22 times the nearest one's distance if that is more.", "known_errors": "The energy of slip hasn't been checked against measurements. Cells half as long again moved six curves' tops by 0.3% on average. A search on a wider grid, with about four times the points, found no lower unbroken path for any of 20 curves drawn at random.", "geometry_r2SCAN": {"vector_in_the_printed_cells_ang": [-1.445, 2.503, 0.0], "its_length_ang": 2.89, "gap_between_the_atomic_planes_ang": 2.359}, "straight_path": {"highest_energy_mJ_per_m2": {"r2SCAN": 1042, "PBEsol": 965, "RPBE": 847, "LDA": 1021}, "agreement": "The methods agree on the sign. They span 195, or 20% of their mean size.", "its_share_of_the_vector": 0.6, "steepest_slope_r2SCAN_GPa": 10.09, "curve_r2SCAN": {"share_of_the_vector": [0.1, 0.2, 0.3, 0.4, 0.5, 0.6, 0.7, 0.8, 0.9, 1.0], "energy_mJ_per_m2": [112, 375, 654, 861, 990, 1042, 994, 834, 670, 602], "restoring_stress_GPa": [7.27, 10.08, 8.62, 5.75, 3.12, 0.17, -3.9, -6.2, -4.38, 0.0], "expansion_along_the_normal_ang": [0.03, 0.12, 0.22, 0.31, 0.35, 0.36, 0.33, 0.27, 0.23, 0.21], "shortest_distance_across_the_plane_ang": ["Al–Al 2.77", "Al–Al 2.72", "Al–Al 2.70", "Al–Al 2.70", "Al–Al 2.70", "Al–Al 2.70", "Al–Al 2.70", "Al–Al 2.72", "Al–Al 2.78", "Al–Al 2.85"]}, "at_the_highest_point_r2SCAN": {"on_the_coarser_mesh_mJ_per_m2": 1007, "nearest_inequivalent_atoms": [{"element": "Sc", "height_ang": -1.36, "neighbours_ang": "1 Al at 2.865, 3 Al at 2.881, 6 Al at 2.890, 1 Sc at 3.364", "bader_charge_e": 1.28}, {"element": "Al", "height_ang": -1.27, "neighbours_ang": "1 Al at 2.696, 4 Al at 2.891, 2 Sc at 2.891, 2 Al at 2.958, 1 Sc at 2.981, 1 Al at 3.220", "bader_charge_e": -0.28}, {"element": "Al", "height_ang": 1.23, "neighbours_ang": "1 Al at 2.696, 4 Al at 2.891, 2 Sc at 2.891, 2 Al at 2.958, 1 Sc at 2.981, 1 Al at 3.220", "bader_charge_e": -0.28}, {"element": "Al", "height_ang": 1.28, "neighbours_ang": "1 Al at 2.696, 4 Al at 2.890, 2 Sc at 2.890, 2 Al at 2.917, 1 Sc at 2.941, 1 Al at 3.295", "bader_charge_e": -0.4}, {"element": "Sc", "height_ang": 1.32, "neighbours_ang": "1 Al at 2.865, 3 Al at 2.881, 6 Al at 2.890, 1 Sc at 3.364", "bader_charge_e": 1.28}, {"element": "Al", "height_ang": 1.36, "neighbours_ang": "2 Al at 2.846, 1 Sc at 2.865, 1 Sc at 2.870, 2 Sc at 2.890, 4 Al at 2.892, 1 Al at 3.433", "bader_charge_e": -0.6}], "cell_ang": [[5.779, 0.0, 0.0], [2.89, 5.005, 0.0], [-0.867, 1.502, 21.596]], "atoms_ang": ["Al 4.335 4.171 1.069", "Al 5.779 1.668 1.068", "Al 7.224 4.171 1.069", "Sc 2.890 1.668 1.057", "Al 4.335 0.834 3.427", "Al 2.890 3.337 3.428", "Al 1.445 0.834 3.432", "Sc 5.779 3.337 3.437", "Al 1.445 2.503 5.808", "Al 5.779 5.005 5.808", "Al 4.335 2.503 5.813", "Sc 2.890 5.005 5.780", "Al 4.335 4.171 8.116", "Al 5.779 1.668 8.203", "Al 7.224 4.171 8.250", "Sc 2.890 1.668 8.159", "Al 3.468 2.336 10.884", "Al 2.023 4.838 10.798", "Al 0.578 2.336 10.750", "Sc 4.913 4.838 10.842", "Al 6.357 4.004 13.192", "Al 2.023 1.502 13.193", "Al 3.468 4.004 13.188", "Sc 4.913 1.502 13.220", "Al 3.468 5.673 15.573", "Al 4.913 3.170 15.573", "Al 6.357 5.673 15.569", "Sc 2.023 3.170 15.563", "Al 3.468 2.336 17.931", "Al 2.023 4.838 17.933", "Al 0.578 2.336 17.932", "Sc 4.913 4.838 17.944", "Al 6.357 4.004 20.298", "Al 2.023 1.502 20.298", "Al 3.468 4.004 20.298", "Sc 4.913 1.502 20.298"]}}, "free_path": {"highest_energy_mJ_per_m2": {"r2SCAN": 731, "PBEsol": 675, "RPBE": 593, "LDA": 724}, "agreement": "The methods agree on the sign. They span 138, or 20% of their mean size.", "its_share_of_the_vector": 0.76, "curve_r2SCAN": {"share_of_the_vector": [0.1, 0.2, 0.3, 0.4, 0.5, 0.6, 0.7, 0.76, 0.8, 0.9, 1.0], "energy_mJ_per_m2": [109, 350, 567, 611, 566, 614, 709, 731, 721, 642, 592], "restoring_stress_GPa": [6.96, 8.75, 5.02, -1.34, -0.42, 3.21, 2.36, 0.03, -1.54, -2.89, 0.0], "expansion_along_the_normal_ang": [0.03, 0.1, 0.17, 0.22, 0.21, 0.21, 0.21, 0.21, 0.21, 0.21, 0.2], "move_to_the_side_ang": [-0.04, -0.14, -0.36, -0.7, -0.87, -0.83, -0.67, -0.55, -0.44, -0.23, -0.15], "shortest_distance_across_the_plane_ang": ["Al–Al 2.78", "Al–Al 2.76", "Al–Al 2.80", "Al–Al 2.85", "Al–Al 2.83", "Al–Al 2.72", "Al–Al 2.72", "Al–Al 2.74", "Al–Al 2.75", "Al–Al 2.78", "Al–Al 2.79"]}, "at_the_highest_point_r2SCAN": {"on_the_coarser_mesh_mJ_per_m2": 704, "nearest_inequivalent_atoms": [{"element": "Sc", "height_ang": -1.26, "neighbours_ang": "1 Al at 2.816, 1 Al at 2.847, 1 Al at 2.852, 2 Al at 2.888, 3 Al at 2.894, 1 Al at 2.903, 1 Al at 2.927, 1 Sc at 3.035", "bader_charge_e": 1.24}, {"element": "Al", "height_ang": -1.12, "neighbours_ang": "1 Al at 2.799, 1 Al at 2.841, 1 Al at 2.853, 2 Al at 2.890, 1 Sc at 2.890, 1 Sc at 2.896, 1 Al at 2.914, 1 Al at 2.939, 1 Sc at 2.947, 1 Al at 2.957, 1 Al at 3.464", "bader_charge_e": -0.38}, {"element": "Al", "height_ang": -1.12, "neighbours_ang": "1 Al at 2.752, 1 Al at 2.841, 2 Al at 2.853, 2 Sc at 2.893, 1 Sc at 2.926, 1 Al at 2.927, 2 Al at 2.941, 1 Al at 2.947, 1 Al at 3.470", "bader_charge_e": -0.32}, {"element": "Al", "height_ang": -1.09, "neighbours_ang": "1 Al at 2.737, 1 Al at 2.853, 1 Sc at 2.886, 2 Al at 2.890, 1 Sc at 2.903, 1 Al at 2.927, 1 Sc at 2.927, 1 Al at 2.944, 1 Sc at 2.966, 1 Al at 2.977, 1 Al at 3.465, 1 Al at 3.471", "bader_charge_e": -0.52}, {"element": "Al", "height_ang": 1.26, "neighbours_ang": "1 Al at 2.737, 1 Al at 2.853, 1 Sc at 2.886, 2 Al at 2.890, 1 Sc at 2.903, 1 Al at 2.927, 1 Sc at 2.927, 1 Al at 2.944, 1 Sc at 2.967, 1 Al at 2.976, 1 Al at 3.464, 1 Al at 3.470", "bader_charge_e": -0.52}, {"element": "Al", "height_ang": 1.29, "neighbours_ang": "1 Al at 2.799, 1 Al at 2.841, 1 Al at 2.853, 2 Al at 2.890, 1 Sc at 2.890, 1 Sc at 2.896, 1 Al at 2.914, 1 Al at 2.939, 1 Sc at 2.946, 1 Al at 2.956, 1 Al at 3.465", "bader_charge_e": -0.38}], "cell_ang": [[5.779, 0.0, 0.0], [2.89, 5.005, 0.0], [-0.626, 2.174, 21.445]], "atoms_ang": ["Al 4.329 4.168 1.325", "Al 5.775 1.666 1.324", "Al 7.223 4.170 1.325", "Sc 2.885 1.666 1.309", "Al 4.329 0.831 3.686", "Al 2.889 3.336 3.683", "Al 1.445 0.834 3.685", "Sc 5.775 3.334 3.688", "Al 1.438 2.498 6.044", "Al 5.777 5.004 6.049", "Al 4.349 2.511 6.045", "Sc 2.881 5.000 6.066", "Al 4.367 4.190 8.502", "Al 5.824 1.694 8.473", "Al 7.220 4.168 8.473", "Sc 2.931 1.692 8.336", "Al 3.666 2.984 10.857", "Al 2.210 5.480 10.887", "Al 0.814 3.006 10.888", "Sc 5.103 5.482 11.023", "Al 6.596 4.676 13.316", "Al 2.257 2.171 13.311", "Al 3.685 4.663 13.315", "Sc 5.152 2.174 13.294", "Al 3.704 6.343 15.674", "Al 5.145 3.838 15.676", "Al 6.588 6.340 15.675", "Sc 2.258 3.840 15.671", "Al 3.704 3.006 18.035", "Al 2.259 5.508 18.036", "Al 0.810 3.004 18.034", "Sc 5.149 5.508 18.051", "Al 6.593 4.674 20.402", "Al 2.259 2.172 20.402", "Al 3.704 4.674 20.402", "Sc 5.149 2.172 20.402"]}}, "energy_at_the_straight_path's_end_mJ_per_m2": {"r2SCAN": 602, "PBEsol": 559, "RPBE": 485, "LDA": 608}, "perfect_crystal_r2SCAN": {"space_group": "Pm-3m (221)", "unstrained_cell_to_which_the_indices_refer": {"a_ang": 4.087, "b_ang": 4.087, "c_ang": 4.087, "alpha": 90.0, "beta": 90.0, "gamma": 90.0}, "bulk_modulus_at_fixed_shape_and_sites_GPa": 94, "atoms": [{"element": "Al", "neighbours_ang": "8 Al at 2.890, 4 Sc at 2.890", "bader_charge_e": -0.42}, {"element": "Sc", "neighbours_ang": "12 Al at 2.890", "bader_charge_e": 1.26}]}, "run_times": ["r²SCAN relaxation of the perfect crystal, in the DFT code (4 atoms): 14 s on 8 vCPUs (AMD EPYC).", "a search of paths of slip on the learned potential PET-MAD (24 atoms): 38 s on 16 vCPUs (AMD EPYC).", "r²SCAN single points of the perfect crystal, in the DFT code (36 atoms): 46 s on 8 vCPUs (AMD EPYC).", "r²SCAN relaxations and single points along a slip, in the DFT code, 22 runs (36 atoms): 74 to 176 s each on 16 vCPUs (AMD EPYC).", "PBEsol search for the perfect crystal's volume, in the DFT code (4 atoms): 5 s on 8 vCPUs (AMD EPYC).", "PBEsol single points on r²SCAN's structures, in the DFT code (36 atoms): 126 s on 16 vCPUs (AMD EPYC).", "RPBE search for the perfect crystal's volume, in the DFT code (4 atoms): 6 s on 8 vCPUs (AMD EPYC).", "RPBE single points on r²SCAN's structures, in the DFT code (36 atoms): 140 s on 16 vCPUs (AMD EPYC).", "LDA search for the perfect crystal's volume, in the DFT code (4 atoms): 5 s on 8 vCPUs (AMD EPYC).", "LDA single points on r²SCAN's structures, in the DFT code (36 atoms): 86 s on 16 vCPUs (AMD EPYC)."]}